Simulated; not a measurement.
{"property": "how strain changes a point defect's energies", "host": "rhombohedral LaAlO3", "formula": "LaAlO3", "defect": "Si on a site of Al paired with a vacancy of La", "symbol": "Si_Al–v_La", "method": "Plane-wave PAW DFT, in a supercell of 160 sites with one k-point away from Γ, Gaussian smearing of 0.01 eV and no symmetry, at 0 K and without vibrations, dispersion or spin–orbit coupling. Each charge starts from its own lowest site, structure and spin, which a search of many sites, rebonded shapes and random moves had found in r²SCAN and HSE06, without strain and with an older build. HSE06 relaxed the atoms to 0.005 eV/Å without strain, and to 0.01 at each strain of the series. DD-r²SCAN, r²SCAN and HSEsol each moved the atoms again, without strain. Each method has its own lattice and elastic constants, and its cutoff's middle is 510 eV in HSE06, 570 eV in DD-r²SCAN, 570 eV in r²SCAN and 570 eV in HSEsol. DD-r²SCAN is a dielectric-dependent global hybrid on r²SCAN, whose 22.6% of exact exchange is the inverse of r²SCAN's optical permittivity. Each relaxed cell was searched for lower electronic states, with an open shell's net spin held. A strained one starts from the unstrained structure and magnetic order, so another form may come lower under strain. Dipoles come from the stress less the perfect supercell's, averaged over the defect's own symmetry. Charged formation energies have Kumagai and Oba's correction, with r²SCAN's static permittivity and its slope in the strain. Their dipoles take the band edge's own slope, in place of the program's estimated offset.", "known_error": "Against measurements, and as a share of their mean size, HSE06 missed the volumes of 12 dopants in Si, Ge, GaAs and diamond by 20% on average, the pressure shifts of 16 levels in Si, Ge, GaAs and InP by 19%, and the traceless dipoles of 6 defects in Si and diamond by 26%, with every clear sign right. Most of those levels' shifts are largely the band's own. No other host was checked, and so no oxide or nitride.", "definitions": "Strain and stress are positive in tension. The conventional cell's a lies along x and its b in the plane of x and y, and tensors are listed as xx, yy, zz, yz, xz and xy. The elastic dipole is minus the formation energy's slope in the strain, with the atoms' chemical potentials fixed. The relaxation volume is that energy's slope in the pressure, where 1 Å³ is 6.24 meV/GPa. It's the crystal's change of volume at a fixed number of sites. An atom's listed neighbours are only its nearest, and may leave out bonds that are over about a tenth longer. So these volumes and the series leave out the new site that a vacancy's atom may take elsewhere, which its formation volume and enthalpy would include. A charged defect's values depend on where its electrons go, and have the Fermi level tied to the valence band's top unless they name the conduction band. Where a strain splits either edge, dipoles and slopes take its mean, while the series takes the highest valence state and the lowest conduction one. Under biaxial strain the crystal is a film on the named plane with a free face, and under uniaxial stress a bar along the named direction with free sides, both by linear elasticity. Slopes are for the printed orientation under each equivalent plane or direction. The series takes at each sign the one that lowers the energy most, as if the defect could turn. Each charge is oriented and turned by itself, so the difference of two charges' printed slopes needn't be a level's. The values hold only for the printed form and its copies under the host's symmetry. Any form on an unlike site or along an unlike bond wasn't strained, though it can lie close in energy and have slopes of the other sign.", "notes": ["This host's stress is far from linear in a strain of 1%, so its elastic constants, and the volumes and slopes that rest on them, are rough.", "By the search it can also take the charge 0, +1 and +2, at which it wasn't strained.", "All the methods share a supercell and k-point that needn't have the host's symmetry. Where an unpaired electron has nearly equal orbitals to choose from, that can pick one or turn the dipole.", "r²SCAN has no value for the charge -1, since its spin was shared out differently.", "At a uniaxial strain of +1% in HSE06, the charge -1 may have changed its form, as its energy is 16 meV higher than the stresses account for.", "The series has no value for the charge -1 at a biaxial strain of -2%, since the whole supercell distorted, so the strained host may not be stable around it.", "At a biaxial strain of -2% in HSE06, the charge -2 may have changed its form, as its energy is 233 meV higher than the stresses account for.", "The series has no value for the charge -2 at a biaxial strain of -1%, since the whole supercell distorted, so the strained host may not be stable around it."], "host_crystal": {"space_group": "R-3c", "a_b_c_Å": {"HSE06": [5.359, 5.359, 13.07], "DD-r²SCAN": [5.341, 5.341, 13.046], "r²SCAN": [5.369, 5.369, 13.111], "HSEsol": [5.32, 5.32, 12.979]}, "volume_per_atom_Å3": {"HSE06": 10.83, "DD-r²SCAN": 10.74, "r²SCAN": 10.91, "HSEsol": 10.6}, "bulk_modulus_GPa": {"HSE06": 200, "DD-r²SCAN": 211, "r²SCAN": 200, "HSEsol": 211}, "elastic_constants_in_HSE06_GPa": {"C11": 333, "C12": 166, "C13": 95, "C14": 47, "C24": -47, "C33": 425, "C44": 115, "C56": 47, "C66": 83}, "band_gap_eV": {"HSE06": 5.46, "DD-r²SCAN": 6.22, "r²SCAN": 4.39, "HSEsol": 5.35}, "gap_under_pressure_meV_per_GPa": {"HSE06": -9.1, "DD-r²SCAN": -8.3, "r²SCAN": -5.9, "HSEsol": -11.1}, "dipole_to_add_per_unit_charge_for_the_conduction_band_in_HSE06_eV": [-3.9, -3.9, 2.6, 0.0, 0.0, 0.0]}, "states": [{"charge": -1, "net_spin_μB": 1, "structure_in_HSE06": {"point_group_within_0.04_Å": "1", "in_words": "One Si has 6 O at 1.77 to 1.85 Å, and lies on a site of Al, which in the perfect crystal has 6 neighbours at a mean 1.90 Å. A site of La, which in the perfect crystal has 12 neighbours at a mean 2.68 Å, is empty, with 1 O at 2.46 Å and 11 O at 2.68 to 2.90 Å from its middle. The largest moments, in μB, are 0.72 on O.", "nearest_atoms_Å": ["Si -0.01 -1.53 0.54", "O -1.28 -0.81 -0.45", "O 0.16 -0.15 1.65", "O 1.34 -1.01 -0.54", "O -1.31 -2.19 1.65", "O 1.24 -2.44 1.55", "O -0.17 -3.06 -0.47", "O 2.46 1.52 -0.53", "O -1.37 3.85 -0.58", "O -1.43 0.83 -2.77", "O -1.43 2.22 1.70", "O 0.18 3.14 -2.81", "O 1.35 2.45 1.75", "O 1.35 0.58 -2.82", "O 1.42 4.04 -0.48", "O -2.90 1.52 -0.53"]}, "Bader_charges_and_volumes_in_HSE06": "Si +3.30 e and 2.6 Å³; the perfect host's Al +2.59 e and 3.1 Å³; the perfect host's La +2.19 e and 16.3 Å³; the perfect host's O -1.59 e and 11.6 Å³", "elastic_dipole_eV": {"HSE06": [-6.5, -12.1, -4.6, -1.9, -0.2, 0.3], "DD-r²SCAN": [-6.5, -11.5, -5.1, -1.8, -0.2, 0.3], "HSEsol": [-6.3, -12.3, -4.9, -2.2, -0.2, 0.3]}, "relaxation_volume_Å3": {"HSE06": -6.2, "DD-r²SCAN": -5.9, "HSEsol": -6.0}, "relaxation_volume_with_the_Fermi_level_at_the_conduction_band_Å3": {"HSE06": -4.8, "DD-r²SCAN": -4.5, "HSEsol": -4.3}, "slopes_of_the_formation_energy": {"meV_per_%_of_biaxial_strain": {"(0 0 1)": {"HSE06": 165, "DD-r²SCAN": 157, "HSEsol": 164}}, "meV_per_%_of_strain_under_uniaxial_stress": {"[1 0 0]": {"HSE06": -20, "DD-r²SCAN": -13, "HSEsol": -35}, "[1 1 0]": {"HSE06": 60, "DD-r²SCAN": 57, "HSEsol": 57}, "[0 1 0]": {"HSE06": 69, "DD-r²SCAN": 66, "HSEsol": 69}}}}, {"charge": -2, "net_spin_μB": 0, "structure_in_HSE06": {"point_group_within_0.1_Å": "3", "in_words": "One Si has 6 O at 1.78 to 1.84 Å, and lies on a site of Al, which in the perfect crystal has 6 neighbours at a mean 1.90 Å. A site of La, which in the perfect crystal has 12 neighbours at a mean 2.68 Å, is empty, with 12 O at 2.66 to 2.89 Å from its middle.", "nearest_atoms_Å": ["Si 0.00 0.00 1.62", "O 0.13 -1.51 0.69", "O 1.24 0.88 0.69", "O -1.38 0.64 0.69", "O -0.15 1.47 2.72", "O -1.20 -0.87 2.71", "O 1.35 -0.60 2.71", "O -1.33 -2.31 -1.61", "O 2.66 0.00 -1.61", "O -1.33 2.30 -1.61", "O -1.48 -0.67 -3.89", "O 0.15 1.62 -3.89", "O 1.32 -0.94 -3.89", "O -2.89 0.00 -1.60", "O 1.45 2.50 -1.61", "O 1.45 -2.50 -1.60"]}, "Bader_charges_and_volumes_in_HSE06": "Si +3.30 e and 2.6 Å³", "elastic_dipole_eV": {"HSE06": [-10.9, -10.9, -3.1, 0.0, 0.0, 0.0], "DD-r²SCAN": [-11.2, -11.2, -3.5, 0.0, 0.0, 0.0], "r²SCAN": [-10.9, -10.9, -3.8, 0.0, 0.0, 0.0], "HSEsol": [-11.0, -11.0, -3.1, 0.0, 0.0, 0.0]}, "relaxation_volume_Å3": {"HSE06": -6.7, "DD-r²SCAN": -6.6, "r²SCAN": -6.9, "HSEsol": -6.5}, "relaxation_volume_with_the_Fermi_level_at_the_conduction_band_Å3": {"HSE06": -3.8, "DD-r²SCAN": -4.0, "r²SCAN": -5.0, "HSEsol": -2.9}, "slopes_of_the_formation_energy": {"meV_per_%_of_biaxial_strain": {"(0 0 1)": {"HSE06": 203, "DD-r²SCAN": 208, "r²SCAN": 201, "HSEsol": 206}}, "meV_per_%_of_strain_under_uniaxial_stress": {"[1 0 0], [1 1 0], [0 1 0]": {"HSE06": 45, "DD-r²SCAN": 49, "r²SCAN": 45, "HSEsol": 38}}}}], "levels": [{"transition": "(-1/-2)", "notes": ["These charges' lowest forms are different centres, on unlike sites, along unlike axes or with their parts exchanged. So this level and its shifts hold only if the defect can move from one to the other."], "above_the_valence_band_eV": {"HSE06": 0.68, "DD-r²SCAN": 1.13, "HSEsol": 0.61}, "growth_of_its_distance_from_the_valence_band_meV_per_GPa": {"HSE06": -3, "DD-r²SCAN": -5, "HSEsol": -3}, "growth_of_its_distance_from_the_conduction_band_meV_per_GPa": {"HSE06": -6, "DD-r²SCAN": -3, "HSEsol": -8}}], "agreement_of_the_methods": "Each of the defect's volumes and slopes has 3 to 4 methods. Of the 12 that aren't close to zero, they agree on every sign, and their range is a median 8% of the largest size. They agree on the order of the charges' volumes.", "series_in_HSE06": {"hydrostatic_pressure": {"volume_change_%": [-1.5, 0.0, 1.5], "pressure_GPa": [3.1, 0.0, -2.89], "band_gap_eV": [5.426, 5.456, 5.486], "charge_-1": {"change_in_formation_energy_meV": [-122, 0, 112], "mean_distance_from_Si_to_its_6_nearest_O_Å": [1.805, 1.813, 1.82], "mean_distance_from_an_empty_site_of_La_to_its_neighbours_Å": [2.745, 2.763, 2.781]}, "charge_-2": {"change_in_formation_energy_meV": [-132, 0, 123], "mean_distance_from_Si_to_its_6_nearest_O_Å": [1.804, 1.812, 1.82], "mean_distance_from_an_empty_site_of_La_to_its_neighbours_Å": [2.76, 2.778, 2.795]}, "(-1/-2)_between_different_centres_above_the_valence_band_eV": [0.672, 0.683, 0.693]}, "biaxial_strain_on_(0 0 1)": {"strain_%": [-2.0, -1.0, 0.0, 1.0, 2.0], "stress_GPa": [-9.81, -4.72, 0.0, 4.4, 8.5], "volume_change_per_unit_strain": 1.55, "band_gap_eV": [5.244, 5.36, 5.456, 5.516, 5.526], "rise_of_the_valence_top_beyond_its_mean_slope_meV": [13, 3, 0, 23, 87], "charge_-1": {"change_in_formation_energy_meV": [null, -224, 0, 117, 160], "mean_distance_from_Si_to_its_6_nearest_O_Å": [null, 1.805, 1.813, 1.821, 1.828], "mean_distance_from_an_empty_site_of_La_to_its_neighbours_Å": [null, 2.744, 2.763, 2.782, 2.802]}, "charge_-2": {"change_in_formation_energy_meV": [-392, null, 0, 145, 189], "mean_distance_from_Si_to_its_6_nearest_O_Å": [1.794, null, 1.812, 1.822, 1.832], "mean_distance_from_an_empty_site_of_La_to_its_neighbours_Å": [2.745, null, 2.778, 2.793, 2.809]}, "(-1/-2)_between_different_centres_above_the_valence_band_eV": [null, null, 0.683, 0.71, 0.711]}, "uniaxial_stress_along_[1 0 0]_unless_another_is_named": {"strain_%": [-1.0, 0.0, 1.0], "stress_GPa": [-2.82, 0.0, 3.0], "volume_change_per_unit_strain": 0.34, "band_gap_eV": [4.99, 5.456, 5.163], "rise_of_the_valence_top_beyond_its_mean_slope_meV": [78, 0, 32], "charge_-1": {"direction": ["[0 1 0]", null, "[1 0 0]"], "change_in_formation_energy_meV": [-119, 0, -10], "mean_distance_from_Si_to_its_6_nearest_O_Å": [1.812, 1.813, 1.816], "mean_distance_from_an_empty_site_of_La_to_its_neighbours_Å": [2.759, 2.763, 2.766]}, "charge_-2": {"change_in_formation_energy_meV": [-202, 0, -22], "mean_distance_from_Si_to_its_6_nearest_O_Å": [1.81, 1.812, 1.815], "mean_distance_from_an_empty_site_of_La_to_its_neighbours_Å": [2.775, 2.778, 2.781]}, "(-1/-2)_between_different_centres_above_the_valence_band_eV": [0.6, 0.683, 0.671]}}, "run_times": ["HSE06 relaxation and search for lower states of the perfect supercell, in the DFT code (160 atoms): 37 s on one H200.", "HSE06 relaxation and search for lower states, in the DFT code, 2 runs (159 atoms): 33 to 41 s each on one H100.", "HSE06 relaxations and searches for lower states under strain of the perfect supercell, in the DFT code, 4 runs (160 atoms): 52 to 96 s each on one H200.", "HSE06 relaxations and searches for lower states under strain, in the DFT code, 2 runs (159 atoms): 278 to 318 s each on one H100.", "DD-r²SCAN relaxation and search for lower states of the perfect supercell, in the DFT code (160 atoms): 49 s on one H200.", "DD-r²SCAN relaxation and search for lower states, in the DFT code, 2 runs (159 atoms): 39 to 103 s each on one H100.", "r²SCAN relaxation and search for lower states of the perfect supercell, in the DFT code (160 atoms): 339 s on 8 vCPUs (AMD EPYC).", "r²SCAN relaxation and search for lower states, in the DFT code, 2 runs (159 atoms): 261 to 592 s each on 8 vCPUs (AMD EPYC 9755).", "HSEsol relaxation and search for lower states of the perfect supercell, in the DFT code (160 atoms): 37 s on one H200.", "HSEsol relaxation and search for lower states, in the DFT code, 2 runs (159 atoms): 41 to 72 s each on one H100."]}